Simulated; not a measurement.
{"formula": "La3Mg2Sb6", "space_group": "C2/m", "property": "plasma frequency and Fermi velocity", "method": {"name": "r²SCAN+rVV10", "program": "The DFT code and BoltzTraP2 26.3.1", "known_error": "In our tests on 28 metals, its plasma frequencies missed the measured ones by 13% in the median and were mostly too high, most of all in the magnets Fe and FeSn, at 1.7 and 2.6 times the measured."}, "notes": ["BoltzTraP2 interpolated the bands from 1828 irreducible k-points. The sums over the Fermi surface are at 300 K, without spin–orbit coupling. The plasma frequency is Drude's, unscreened. All electrons are taken to have one mean free path λ, which isn't calculated. Correlations that make electrons heavier are left out."], "values": {"plasma_frequency_eV": 3.59, "rms_fermi_velocity_1e5_m_per_s": 11.8, "resistivity_times_mean_free_path_1e-16_ohm_m2": 46.0, "lowest_plasma_frequency_eV": 0.49, "highest_plasma_frequency_eV": 4.4, "resistivity_times_mean_free_path_along_best_axis_1e-16_ohm_m2": 30.6, "resistivity_times_mean_free_path_along_worst_axis_1e-16_ohm_m2": null}, "structure": {"cell": {"a": 23.012, "b": 4.385, "c": 13.208, "beta": 101.02}, "sites": [["La", "4i", 0.109, 0, 0.866], ["La", "4i", 0.1103, 0, 0.541], ["La", "4i", 0.1119, 0, 0.2035], ["Mg", "4i", 0.2519, 0, 0.0975], ["Mg", "4i", 0.2521, 0, 0.4033], ["Sb", "2a", 0, 0, 0], ["Sb", "2d", 0, 0.5, 0.5], ["Sb", "4i", 0.0022, 0, 0.3342], ["Sb", "4i", 0.3295, 0, 0.6085], ["Sb", "4i", 0.33, 0, 0.9452], ["Sb", "4i", 0.3376, 0, 0.2785], ["Sb", "4i", 0.4981, 0, 0.8328]], "relaxed_in": "r²SCAN+rVV10", "starting_structure": "a guess, made by putting other elements into another crystal's structure, and relaxing or resizing it with learned potentials"}, "ground_state": {"method": "r²SCAN+rVV10", "program": "dft", "energy_above_hull_meV_per_atom": 0, "magnetic_order": "none"}, "notes_on_the_results": {"notes": ["The plasma frequency is 4.40 eV along c, 4.37 along b and 0.49 normal to the bc plane, with a root mean square of 3.59. On their own k-mesh, these sums have 0.11 states per eV and atom at the Fermi level.", "The resistivity times λ is 30.6 × 10⁻¹⁶ Ω m² along c, 31.2 along b and 2100 normal to the bc plane, with a harmonic mean of 46.0. A product of over 999 isn't given as a value, since it is only rough, and the k-mesh's noise can make it far too low."]}, "run_times": {"this_property": ["r²SCAN+rVV10 single point with band energies, 10 runs (22 atoms, 81 k-points): from 21 s (bands at 43 k-points) to 4.4 min (bands at 914 k-points) on 16 vCPUs, summing to 24 min.", "BoltzTraP2, band interpolation and Boltzmann transport, 5 runs (22 atoms, 5 bands): from 2 s (104 irreducible k-points) to 12 s (1,828 irreducible k-points) on 4 vCPUs (AMD EPYC), summing to 27 s.", "Together these used 6.5 vCPU-hours."]}}